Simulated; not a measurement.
{"series": "Ordered monolayers: R–SH → RS* + ½ H₂; bare Mo(110); 2.38 molecules per nm²", "what_changes": "the tail", "about": "These values are gathered from the members' own records, and the series may have further members that aren't given here. A pair of members is compared in the methods that have both. The methods disagree on it if two put it in opposite orders, each by more than any stated margin, and it's otherwise too close to tell if one is within that margin. Signs are counted likewise. A percentage is null where the mean size is within the margin. Agreement between methods doesn't show that they're right.", "quantities": [{"quantity": "the energy of the equation, per molecule, in eV", "methods_and_checks": ["Plane-wave PAW DFT in VASP 6.6.1, at 0 K with no vibrations. rev-vdW-DF2 relaxed the structures, and r²SCAN+rVV10, optB88-vdW and BEEF-vdW are single points on those. These calculations missed our marks against measured monolayers, as their changes of work function are off by 69 to 87%, mostly too negative, and their energies are unchecked. A second, harder search of 55 random layers found a packing over 0.1 eV lower for 3 of them, by up to 0.3 eV (16%). It moved their changes of work function, which depend strongly on the packing, by about 0.14 eV (12%) on average, and by up to 1.6 eV."], "members": [{"member": "R = 1H,1H,2H,2H-perfluorohexyl", "rev-vdW-DF2": -2.9, "r²SCAN+rVV10": -3.18, "optB88-vdW": -3.08, "BEEF-vdW": -2.62}, {"member": "R = 1H,1H,2H,2H-perfluorodecyl", "rev-vdW-DF2": -3.18, "r²SCAN+rVV10": -3.48, "optB88-vdW": -3.55, "BEEF-vdW": -3.06}], "agreement": {"margin": 0.1, "all methods": {"on_each_member's_sign": {"agree": 2, "disagree": 0}, "on_each_pair's_order": {"agree": 1, "disagree": 0}}, "r²SCAN+rVV10 against rev-vdW-DF2": {"on_each_member's_sign": {"agree": 2, "disagree": 0}, "on_each_pair's_order": {"agree": 1, "disagree": 0}, "mean_difference": -0.29, "mean_absolute_difference_as_percent_of_the_mean_size": 9.5, "mean_absolute_difference_in_changes_between_members_as_percent_of_their_mean_size": 7.1}, "optB88-vdW against rev-vdW-DF2": {"on_each_member's_sign": {"agree": 2, "disagree": 0}, "on_each_pair's_order": {"agree": 1, "disagree": 0}, "mean_difference": -0.275, "mean_absolute_difference_as_percent_of_the_mean_size": 9.0, "mean_absolute_difference_in_changes_between_members_as_percent_of_their_mean_size": 67.9}, "BEEF-vdW against rev-vdW-DF2": {"on_each_member's_sign": {"agree": 2, "disagree": 0}, "on_each_pair's_order": {"agree": 1, "disagree": 0}, "mean_difference": 0.2, "mean_absolute_difference_as_percent_of_the_mean_size": 6.6, "mean_absolute_difference_in_changes_between_members_as_percent_of_their_mean_size": 57.1}}}, {"quantity": "the change of work function, in eV", "methods_and_checks": ["Plane-wave PAW DFT in VASP 6.6.1, at 0 K with no vibrations. rev-vdW-DF2 relaxed the structures, and r²SCAN+rVV10, optB88-vdW and BEEF-vdW are single points on those. These calculations missed our marks against measured monolayers, as their changes of work function are off by 69 to 87%, mostly too negative, and their energies are unchecked. A second, harder search of 55 random layers found a packing over 0.1 eV lower for 3 of them, by up to 0.3 eV (16%). It moved their changes of work function, which depend strongly on the packing, by about 0.14 eV (12%) on average, and by up to 1.6 eV."], "members": [{"member": "R = 1H,1H,2H,2H-perfluorohexyl", "rev-vdW-DF2": -0.79, "r²SCAN+rVV10": -0.86, "optB88-vdW": -0.76, "BEEF-vdW": -0.66}, {"member": "R = 1H,1H,2H,2H-perfluorodecyl", "rev-vdW-DF2": -0.01, "r²SCAN+rVV10": -0.08, "optB88-vdW": 0.01, "BEEF-vdW": 0.11}], "agreement": {"margin": 0.3, "all methods": {"on_each_member's_sign": {"agree": 1, "disagree": 0, "too_close_to_tell": 1}, "on_each_pair's_order": {"agree": 1, "disagree": 0}}, "r²SCAN+rVV10 against rev-vdW-DF2": {"on_each_member's_sign": {"agree": 1, "disagree": 0, "too_close_to_tell": 1}, "on_each_pair's_order": {"agree": 1, "disagree": 0}, "mean_difference": -0.07, "mean_absolute_difference_as_percent_of_the_mean_size": 17.5, "mean_absolute_difference_in_changes_between_members_as_percent_of_their_mean_size": 0.0}, "optB88-vdW against rev-vdW-DF2": {"on_each_member's_sign": {"agree": 1, "disagree": 0, "too_close_to_tell": 1}, "on_each_pair's_order": {"agree": 1, "disagree": 0}, "mean_difference": 0.025, "mean_absolute_difference_as_percent_of_the_mean_size": 6.3, "mean_absolute_difference_in_changes_between_members_as_percent_of_their_mean_size": 1.3}, "BEEF-vdW against rev-vdW-DF2": {"on_each_member's_sign": {"agree": 1, "disagree": 0, "too_close_to_tell": 1}, "on_each_pair's_order": {"agree": 1, "disagree": 0}, "mean_difference": 0.125, "mean_absolute_difference_as_percent_of_the_mean_size": 31.2, "mean_absolute_difference_in_changes_between_members_as_percent_of_their_mean_size": 1.3}}}]}